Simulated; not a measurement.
{"material": "perovskite BaTiO₃ with 6 Ca for Ba and 6 Zr for Ti in 8 formula units, with its cations in a quasi-random order, stress-free", "wanted": "its energy against competing phases", "series": ["perovskite ATiO₃ with 6 Ca for A and 6 Zr for Ti in 8 formula units, with its cations in a quasi-random order, stress-free: A changes", "perovskite BaTiO₃ with 6 M for Ba and 6 Zr for Ti in 8 formula units, with its cations in a quasi-random order, stress-free: M changes", "perovskite BaTiO₃ with n times 1 Ca for Ba and 1 Zr for Ti, with its cations in a quasi-random order, stress-free: the share changes", "perovskite BaTiO₃ with 6 Ca for Ba and 6 M for Ti in 8 formula units, with its cations in a quasi-random order, stress-free: M changes", "perovskite BaTiO₃ with 6 Ca for Ba in 8 formula units, made neutral, with its cations in a quasi-random order, stress-free: what makes it neutral changes"], "method": "Plane-wave PAW DFT in VASP 6.6.1 (a patched build, r10), at 0 K and without spin, in a neutral periodic cell, Ba₂Ca₆Ti₂Zr₆O₂₄. It has a cutoff of 600 eV, mostly the GW potentials, a correction for Pulay stress, and 8 k-points, moved a quarter of a step off Γ. Its cations' order is the one in that cell whose pair correlations are nearest to a random alloy's. The learned potential PET-MAD searched for distortions from 34 shaken starts, and PBEsol relaxed its lowest minimum. As the cell repeats, its remaining Ba and Ti atoms form endless rows of sites under 4 Å apart. Each functional relaxed the atoms and the lattice itself, and went on downhill wherever a vibration at Γ was unstable, alone or with a strain, whose stiffness was taken from the learned potential. So only distortions with this cell's period were tried. Each other phase has its own search and relaxations, in a cell and on a k-mesh of its own. HSE06's energies are for the r²SCAN+rVV10 structures, as PBEsol's on a fine k-mesh plus the hybrid's change from it on a coarse one.", "definitions": "A formula unit is that of the undoped host, BaTiO₃, with its share of any added or missing atoms. Energies have no zero-point or thermal part, and no surfaces. A cell's framework is the bonds of the cations on Ti's sites, up to 1.3 times each one's mean length. The cell counts as its phase while it keeps most of the ideal framework's bonds, gains few others, and keeps roughly its shape, so it may be tilted, distorted, or rebuilt around a dopant. Coordinations are Hoppe's effective ones. Other compounds of these elements, which weren't tried, may lie lower.", "known_errors": ["These energies have no check against measurements for such oxides.", "In four cases, finer k-meshes moved these energies by up to 1.5 meV per formula unit (6% of that difference), and HSE06's by up to 4 meV (1% of that one).", "A doped cell is one arrangement, and not an average over them. So the arrangement, and the cell's shape, can decide the sign of a change, and of a trend with the share.", "The learned potential slightly favours polar forms. Of the first 135 cells that were searched again from another seed, two ended lower, by 1 and 4 meV per formula unit. "], "a_formula_unit_could_split_into": {"perovskite BaTiO₃": 0.25, "perovskite CaZrO₃": 0.75}, "its energy over the compounds into which it could split, in meV per formula unit": {"r²SCAN+rVV10": 140.0, "PBEsol": 129.7, "LDA": 147.1, "HSE06": 122.0, "methods_agree_on_the_sign": "yes"}, "each_phase_in_r²SCAN+rVV10": {"perovskite": {"space_group": "Cc", "a_b_c_A": [4.006, 4.036, 4.006], "volume_per_formula_unit_A3": 64.76, "mean_bond_A_and_coordination": {"Ba": [2.816, 9.8], "Ca": [2.467, 6.7], "Zr": [2.09, 5.9], "Ti": [1.932, 4.9]}, "framework's_bonds": {"ideal": 48, "lost": 0, "new": 0}, "largest_shift_from_an_ideal_site_A": 0.68, "HSE06_gap_eV": 4.81}, "perovskite BaTiO₃": {"space_group": "R3m", "a_b_c_A": [4.005, 4.005, 4.007], "volume_per_formula_unit_A3": 64.27, "mean_bond_A_and_coordination": {"Ba": [2.829, 11.9], "Ti": [1.952, 5.1]}, "framework's_bonds": {"ideal": 24, "lost": 0, "new": 0}, "largest_shift_from_an_ideal_site_A": 0.19, "HSE06_gap_eV": 3.87}, "perovskite CaZrO₃": {"space_group": "Pnma", "a_b_c_A": [4.003, 4.003, 3.995], "volume_per_formula_unit_A3": 63.97, "mean_bond_A_and_coordination": {"Ca": [2.438, 6.3], "Zr": [2.098, 6.0]}, "framework's_bonds": {"ideal": 24, "lost": 0, "new": 0}, "largest_shift_from_an_ideal_site_A": 0.65, "HSE06_gap_eV": 5.68}}, "run_times": ["a search with the learned potential PET-MAD, 3 runs (20 to 40 atoms): 64 to 153 s each on 16 vCPUs (AMD EPYC, Intel Xeon).", "PBEsol relaxation in VASP, 2 runs (40 atoms): 440 to 518 s each on 32 vCPUs (AMD EPYC, Intel Xeon).", "PBEsol forces on displaced atoms in VASP, 7 runs (40 atoms): 1,279 to 2,280 s each on 32 vCPUs (AMD EPYC, Intel Xeon).", "r²SCAN+rVV10 relaxation in VASP (40 atoms): 1,287 s on 32 vCPUs (AMD EPYC).", "PBEsol permittivity and Born charges by perturbation theory in VASP, 2 runs (40 atoms): 885 to 3,603 s each on 32 vCPUs (AMD EPYC, Intel Xeon).", "r²SCAN+rVV10 forces on displaced atoms in VASP, 6 runs (40 atoms): 891 to 1,803 s each on 32 vCPUs (AMD EPYC, Intel Xeon).", "r²SCAN+rVV10 relaxation under constant forces in VASP, 3 runs (40 atoms): 760 to 1,913 s each on 32 vCPUs (AMD EPYC).", "r²SCAN+rVV10 levels on a fine mesh in VASP (40 atoms): 1,006 s on 32 vCPUs (AMD EPYC).", "PBEsol relaxation under constant forces in VASP, 2 runs (40 atoms): 323 to 610 s each on 32 vCPUs (AMD EPYC).", "PBEsol levels on a fine mesh in VASP, 2 runs (40 atoms): 611 to 700 s each on 32 vCPUs (AMD EPYC).", "LDA relaxation in VASP (40 atoms): 355 s on 32 vCPUs (AMD EPYC).", "LDA forces on displaced atoms in VASP, 3 runs (40 atoms): 378 to 1,004 s each on 32 vCPUs (AMD EPYC, Intel Xeon).", "LDA permittivity and Born charges by perturbation theory in VASP (40 atoms): 1,199 s on 32 vCPUs (AMD EPYC).", "LDA relaxation under constant forces in VASP, 2 runs (40 atoms): 251 to 458 s each on 32 vCPUs (AMD EPYC).", "LDA levels on a fine mesh in VASP (40 atoms): 833 s on 32 vCPUs (AMD EPYC).", "HSE06 single point in VASP, 3 runs (20 to 40 atoms): 410 to 979 s each on 32 vCPUs (AMD EPYC).", "dielectric-dependent hybrid single point in VASP (40 atoms): 923 s on 32 vCPUs (Intel Xeon).", "PBEsol relaxation in VASP, 6 runs (20 atoms): 86 to 265 s each on 16 vCPUs (AMD EPYC, Intel Xeon).", "PBEsol forces on displaced atoms in VASP, 4 runs (20 atoms): 560 to 845 s each on 16 vCPUs (AMD EPYC).", "r²SCAN+rVV10 relaxation in VASP, 2 runs (20 atoms): 628 to 686 s each on 16 vCPUs (AMD EPYC).", "PBEsol permittivity and Born charges by perturbation theory in VASP, 2 runs (20 atoms): 764 to 1,120 s each on 16 vCPUs (AMD EPYC, Intel Xeon).", "r²SCAN+rVV10 forces on displaced atoms in VASP, 4 runs (20 atoms): 710 to 871 s each on 16 vCPUs (AMD EPYC).", "LDA relaxation in VASP, 2 runs (20 atoms): 154 to 174 s each on 16 vCPUs (AMD EPYC, Intel Xeon).", "LDA forces on displaced atoms in VASP, 2 runs (20 atoms): 442 to 547 s each on 16 vCPUs (AMD EPYC).", "PBEsol levels on a fine mesh in VASP, 2 runs (20 atoms): 126 to 291 s each on 16 vCPUs (AMD EPYC)."]}